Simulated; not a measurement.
{"formula": "LaY3Pd4", "space_group": "Pm", "property": "orbital make-up of the electronic states", "method": {"name": "r²SCAN, with Löwdin's projections of the states", "program": "our DFT code", "known_error": "In our tests on 61 crystals, our DFT code and VASP agreed within 0.05 eV on a centre and 1 point on a share nine times in ten, but another choice of orbitals often changes a share by 10 to 60% of itself, and typically moves a centre by 0.1 eV, or by 0.3 for an early metal's d and 0.7 for a metal's p."}, "notes": ["Our DFT code projects the states on free atoms' orbitals, made orthogonal by Löwdin's method, and our own script averages over energy, so counts and shares are approximate.", "A shell's centre is the mean energy of the middle 80% of its filled states, over all its element's atoms, and its marks are the means around their 10% and 90% points. Its count includes its share of the bonds, so a formally empty shell has one too.", "Energies are from the Fermi level, and states are counted down to −12 eV, or −17 for La 5d and Y 4d. A shell may have gaps between its marks, so its centre is a mean and needn't be a level. Weight in a distant band can pull a mark far out, and the centre too.", "Densities of states are of both spins, and are converged to about 5%, except beside narrow peaks and in dips. Those at the Fermi level are averaged over about 0.1 eV, so beside a steep edge they take in its tail.", "The rest of the states lies in shells that aren't named, such as most elements' outer s, or in no orbital, as between the atoms. Most metals' empty p shells aren't projected on, so their neighbours' counts and shares take in part of that weight.", "The d shells of La and Y are wide enough to take in part of the neighbours' states, so their weight in the filled states and at the Fermi level can be too high.", "The f shell of La is empty in the free atom, so its count is mixed in from other states, and its weight in the filled states and at the Fermi level depends much on the projection."], "values": {"filled_shells": {"La 5d": {"electrons_per_atom": 2.2, "centre_eV": -2.26, "lower_mark_eV": -4.3, "upper_mark_eV": -0.3}, "La 4f": {"electrons_per_atom": 0.2, "centre_eV": -2.33, "lower_mark_eV": -4.0, "upper_mark_eV": -0.2}, "Y 4d": {"electrons_per_atom": 1.9, "centre_eV": -2.18, "lower_mark_eV": -4.2, "upper_mark_eV": -0.3}, "Pd 4d": {"electrons_per_atom": 9.3, "centre_eV": -3.41, "lower_mark_eV": -4.2, "upper_mark_eV": -2.5}}, "states_at_the_fermi_level_per_eV_per_atom": 0.66, "mean_states_per_eV_per_atom_in_ranges_from_the_fermi_level": {"−1.5 to 0 eV": 0.43, "−0.3 to 0 eV": 0.55, "0 to 0.3 eV": 0.65, "0 to 1.5 eV": 0.81}, "shares_at_the_fermi_level_percent": {"Y 4d": 48, "La 5d": 18, "Pd 4d": 8, "La 4f": 2, "the rest": 25}, "states_at_the_fermi_level_per_eV_per_atom_of_its_element": {"La 5d": 0.96, "La 4f": 0.093, "Y 4d": 0.84, "Pd 4d": 0.1}}, "structure": {"cell": {"a": 5.579, "b": 4.651, "c": 7.102, "beta": 91.31}, "sites": [["La", "1a", 0, 0, 0], ["Y", "1a", 0.2144, 0, 0.5007], ["Y", "1b", 0.4988, 0.5, 0.1356], ["Y", "1b", 0.7098, 0.5, 0.6272], ["Pd", "1a", 0.5107, 0, 0.8549], ["Pd", "1a", 0.6975, 0, 0.3602], ["Pd", "1b", 0.0095, 0.5, 0.2908], ["Pd", "1b", 0.2113, 0.5, 0.7616]], "relaxed_in": "r²SCAN", "starting_structure": "a guess, made by putting other elements into another crystal's structure, and relaxing or resizing it with learned potentials"}, "ground_state": {"method": "r²SCAN", "program": "our DFT code", "energy_above_hull_meV_per_atom": 9, "magnetic_order": "none"}, "notes_on_the_results": {"notes": ["Within 1.5 eV of the Fermi level the density of states, per eV and atom and averaged over about 0.1 eV, is highest (1.19) at the upper end of that range. Within 1.5 eV of the Fermi level it is lowest (0.13) at −1.10 eV."]}, "run_times": {"this_property": ["Our DFT code, r²SCAN single point with density of states (8 atoms, 280 k-points, 1,680-point k-mesh for the density of states): 66 s on 16 vCPUs (AMD EPYC)."]}}